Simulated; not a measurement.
{"formula": "Cs4PaO5", "space_group": "P-1", "property": "Bader charges", "method": {"name": "r²SCAN, with Bader's analysis of the density", "program": "our DFT code", "known_error": "In our tests on over 100 crystals, our DFT code's and VASP's mean charges of an element differed by 0.01 e in the median, and by about 0.3 e at most, in perchlorates, where our DFT code's match a calculation with all the electrons."}, "notes": ["Sites are numbered by element in the order of the structure's list, and are given only where an element's atoms differ by 0.05 e or more.", "A Bader charge is not an oxidation state: in a salt it's usually smaller, and in an alloy it also counts how the atoms share the space.", "Our own script averages the atoms' charges, and gives any maximum of the density on a bond between two like atoms of a non-metal or metalloid to those atoms.", "The values leave out spin–orbit coupling.", "The remaining notes are on the crystal's structure and ground state.", "Few compounds of Pa have been made, so a missing competing phase is likelier than usual.", "The ground state's band edges weren't searched for again with spin–orbit coupling, so its gap with that may be too wide. The ground state's two gaps alone don't show whether spin–orbit coupling has inverted the bands.", "By the formula's charges, its anions' p bands have holes, which r²SCAN tends to spread too far. A real crystal would probably trap those, on single anions or between two, and so have a wider gap.", "r²SCAN can choose the wrong magnetic order, or give one to a crystal that really has none."], "caution": "The crystal's structure or ground state is in some doubt; see the notes after the results.", "values": {"mean_charges_e": {"Cs": 0.82, "Pa": 2.87, "O": -1.23}, "charges_of_unlike_sites_e": {"O1": -1.29, "O2": -1.16, "O3": -1.27, "O4": -1.17, "O5": -1.27}, "mean_basin_volumes_Å3": {"Cs": 34.5, "Pa": 16.0, "O": 17.1}}, "structure": {"cell": {"a": 7.155, "b": 7.189, "c": 10.56, "alpha": 109.73, "beta": 100.52, "gamma": 102.86}, "sites": [["Cs", "1a", 0, 0, 0], ["Cs", "1f", 0.5, 0, 0.5], ["Cs", "2i", 0.0003, 0.2008, 0.4034], ["Cs", "2i", 0.4832, 0.1994, 0.9025], ["Cs", "2i", 0.5004, 0.6042, 0.7055], ["Pa", "2i", 0.005, 0.592, 0.1879], ["O", "2i", 0.1705, 0.4441, 0.0352], ["O", "2i", 0.1865, 0.6921, 0.8448], ["O", "2i", 0.1897, 0.2725, 0.7053], ["O", "2i", 0.1945, 0.882, 0.2274], ["O", "2i", 0.1995, 0.5923, 0.3705]], "relaxed_in": "r²SCAN", "starting_structure": "a guess, made by putting other elements into another crystal's structure, and relaxing or resizing it with learned potentials"}, "ground_state": {"method": "r²SCAN", "program": "our DFT code", "energy_above_hull_meV_per_atom": 4, "magnetic_order": "antiferromagnetic", "kind_of_order_is_decided_in_this_method": false}, "notes_on_the_results": {"notes": ["The remaining notes are on the crystal's structure and ground state.", "Learned potentials relaxed some other structures of this formula and put them higher, and DFT didn't calculate them, so one may still be lower.", "The magnetic order is undecided, since the lowest states are too close to rank with confidence."]}, "run_times": {"this_property": ["Our DFT code, r²SCAN single point with Bader charges (40 atoms, 120 k-points, spin-polarised): 3.4 min on 16 vCPUs (Intel Xeon)."]}}